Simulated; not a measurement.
{"property": "segregation of a dopant, solute or vacancy to a planar fault", "host": "RhAl", "host_structure": "B2", "fault": "antiphase boundary on (1 1 0), with a shift of 1/2[1 -1 1]", "guest": "Mo on a site of Rh", "series": ["Guests on sites of Rh at the antiphase boundary on (1 1 0), with a shift of 1/2[1 -1 1] in B2 RhAl"], "definition": "A segregation energy is that of the cell with the guest at a site, less that with it at the reference, 11.6 Å from the fault's middle. A negative one means that the fault binds the guest. As the clean fault relaxed, its two sides moved 0.8 Å sideways from the ideal structure's.", "method": "r²SCAN, with plane waves and PAW, in a fixed periodic cell of 132 sites, in which the faults lie 23 Å apart and the guest 8.4 Å from its images. The learned potential PET-MAD, which knows no charge, relaxed 15 starts, with the guest or its neighbours pushed off each site. r²SCAN relaxed every atom, from each ideal site, keeping each start's symmetry. The plane waves faded out smoothly about a cutoff of 450 eV, with Gaussian smearing of 0.2 eV, and energies are taken to zero width. It was relaxed on 3×3×1 k-points, and its energy is on 9×8×2. The DFT code's search for lower electronic states ran on each final structure, on the coarser mesh, and included magnetic ones. PBEsol and RPBE repeated the main sites as single points on r²SCAN's structures, at 360 and 360 eV. The structures were scaled by 0.998 for PBEsol and 1.014 for RPBE, which brings the pure host to that functional's own volume. There is no spin–orbit coupling, and no vibration or temperature. Neighbours are listed out to 3.15 Å, or to 1.22 times the nearest one's distance if that is more. The ideal sites, and any forms of the potential's, were relaxed both from a moment of 2 μB on the guest and from none.", "known_errors": "These segregation energies haven't been checked against measurements. Wider or longer cells, or denser k-meshes, moved the energies of ten substitutional solutes in nonmagnetic elemental metals by 0.005 eV (5%) on average, and at most by 0.02. Larger cells weren't tried in compounds. A search with three times the starts and no symmetry changed one of 13 cases drawn at random, none of them an interstitial, by over 0.01 eV. That was Ni in TiN, by 0.06, which can leave its site in several directions. A metal's expansion is an estimate, corrected by the finer mesh's stress and a guessed stiffness, and can differ by 0.05 Å from its relaxed structure's.", "doubts": ["Some of these results are doubtful; see the notes after them."], "segregation_energy_on_the_site_nearest_the_fault's_middle_eV": {"r2SCAN": 0.395, "PBEsol": 0.362, "RPBE": 0.42}, "agreement": "The methods agree on the sign. They span 0.058, or 15% of their mean size.", "lowest_site_near_the_fault": {"height_ang": 5.34, "segregation_energy_eV": {"r2SCAN": 0.384, "PBEsol": 0.35, "RPBE": 0.338}}, "sites": [{"height_ang": 1.15, "segregation_energy_eV": {"r2SCAN": 0.395, "PBEsol": 0.362, "RPBE": 0.42}, "r2SCAN": {"without_the_guest": {"neighbours_ang": "2 Al at 2.518, 1 Al at 2.560, 2 Al at 2.568, 2 Al at 2.594, 1 Rh at 2.924, 2 Rh at 2.979, 2 Rh at 2.995, 1 Rh at 3.028", "bader_charge_e": -2.16}, "neighbours_ang": "2 Al at 2.598, 1 Al at 2.651, 2 Al at 2.680, 1 Rh at 2.702, 1 Rh at 2.707, 2 Al at 2.710, 1 Rh at 2.950, 1 Rh at 2.955, 1 Rh at 3.062, 1 Rh at 3.130", "move_off_the_site_ang": 0.25, "bader_charge_e": -1.02, "segregation_on_the_coarser_mesh_eV": 0.344}}, {"height_ang": 3.26, "segregation_energy_eV": {"r2SCAN": 0.756, "PBEsol": 0.783, "RPBE": 0.748}, "r2SCAN": {"without_the_guest": {"neighbours_ang": "2 Al at 2.539, 4 Al at 2.580, 2 Al at 2.648, 1 Rh at 2.924, 1 Rh at 2.955, 1 Rh at 2.972, 2 Rh at 2.979, 1 Rh at 3.028", "bader_charge_e": -2.08}, "neighbours_ang": "2 Al at 2.611, 2 Al at 2.617, 2 Al at 2.629, 2 Al at 2.660, 1 Rh at 2.850, 2 Rh at 2.986, 1 Rh at 3.015, 1 Rh at 3.032, 1 Rh at 3.047", "move_off_the_site_ang": 0.07, "bader_charge_e": -1.32, "moment_muB": 1.04, "segregation_on_the_coarser_mesh_eV": 0.721}}, {"height_ang": 5.34, "segregation_energy_eV": {"r2SCAN": 0.384, "PBEsol": 0.35, "RPBE": 0.338}, "r2SCAN": {"without_the_guest": {"neighbours_ang": "2 Al at 2.559, 4 Al at 2.580, 2 Al at 2.621, 1 Rh at 2.955, 2 Rh at 2.971, 3 Rh at 2.978", "bader_charge_e": -2.09}, "neighbours_ang": "1 Al at 2.567, 1 Al at 2.572, 4 Al at 2.579, 1 Al at 2.606, 1 Al at 2.611, 1 Rh at 3.003, 2 Rh at 3.010, 1 Rh at 3.025, 2 Rh at 3.044", "move_off_the_site_ang": 0.02, "bader_charge_e": -1.98, "segregation_on_the_coarser_mesh_eV": 0.345}}, {"height_ang": 9.54, "segregation_energy_eV": {"r2SCAN": 0.035}, "r2SCAN": {"without_the_guest": {"neighbours_ang": "6 Al at 2.579, 2 Al at 2.587, 3 Rh at 2.974, 3 Rh at 2.979", "bader_charge_e": -2.13}, "neighbours_ang": "2 Al at 2.567, 5 Al at 2.572, 1 Al at 2.578, 2 Rh at 3.016, 3 Rh at 3.039, 1 Rh at 3.044", "move_off_the_site_ang": 0.0, "bader_charge_e": -2.15, "segregation_on_the_coarser_mesh_eV": 0.034}}, {"height_ang": 11.64, "role": "the reference", "stands_at_eV": 0.0, "r2SCAN": {"without_the_guest": {"neighbours_ang": "8 Al at 2.580, 6 Rh at 2.978", "bader_charge_e": -2.14}, "neighbours_ang": "8 Al at 2.571, 2 Rh at 3.017, 4 Rh at 3.042", "move_off_the_site_ang": 0.0, "bader_charge_e": -2.16}}], "relaxation_volume_at_the_reference_from_the_cell's_pressure_r2SCAN_ang3": 3.2, "clean_fault_r2SCAN": {"energy_mJ_per_m2": 744, "expansion_along_the_normal_ang": 0.2, "volume_for_each_site_ang3": 13.33}, "perfect_crystal_r2SCAN": {"space_group": "Pm-3m (221)", "unstrained_cell_to_which_the_indices_refer": {"a_ang": 2.979, "b_ang": 2.979, "c_ang": 2.979, "alpha": 90.0, "beta": 90.0, "gamma": 90.0}, "bulk_modulus_at_fixed_shape_and_sites_GPa": 213}, "structures_r2SCAN": {"about": "The atoms are those nearest the guest, in Å from it, with z along the fault's normal.", "cell_ang": [[0.0, 8.425, 0.0], [-8.936, 0.0, 0.0], [-1.489, 0.828, 23.366]], "at_a_height_of_1.15_ang": ["Mo 0.000 0.000 0.000", "Al -1.571 -2.061 0.161", "Al 1.577 -2.060 0.161", "Al 0.001 1.415 -2.242", "Al -1.461 2.244 0.089", "Al 1.468 2.242 0.091", "Rh -1.447 -0.784 -2.144", "Rh 1.452 -0.787 -2.145", "Al -1.495 0.065 2.257", "Al 1.502 0.065 2.257", "Rh -2.940 0.143 0.191", "Rh 2.945 0.143 0.191", "Rh 0.004 -2.020 2.302", "Rh 0.003 2.148 2.277", "Al 0.000 -2.909 -2.094", "Al 2.975 1.308 -2.111", "Al -2.975 1.309 -2.112", "Rh 0.002 -4.060 0.200", "Rh -2.988 -2.041 2.312", "Rh 2.996 -2.042 2.312", "Al 0.002 -0.751 -4.244", "Rh -2.977 2.165 2.287", "Rh 2.984 2.165 2.286", "Rh -1.504 3.425 -2.215", "Rh 1.507 3.424 -2.215", "Rh 0.004 0.058 4.392", "Al -2.994 -2.913 -2.117", "Al 2.995 -2.913 -2.118", "Rh -1.500 1.350 -4.313", "Rh 1.500 1.351 -4.314"], "at_the_reference": ["Mo 0.000 0.000 0.000", "Al -1.480 0.001 2.100", "Al 1.480 -0.001 -2.100", "Al -1.481 2.101 0.000", "Al 1.481 -2.101 0.000", "Al -1.481 -2.101 -0.001", "Al 1.481 2.101 0.001", "Al -1.482 -0.001 -2.103", "Al 1.482 0.001 2.103", "Rh 3.017 0.000 0.001", "Rh -3.017 0.000 -0.001", "Rh 0.000 2.146 -2.154", "Rh 0.000 -2.146 2.154", "Rh 0.000 -2.149 -2.154", "Rh 0.000 2.149 2.154", "Rh 0.000 4.213 0.000", "Rh 0.001 -0.001 -4.223", "Rh -0.001 0.001 4.223", "Rh -2.984 -2.114 2.114", "Rh 2.984 2.114 -2.114", "Rh -2.984 2.116 2.115", "Rh 2.984 -2.116 -2.115", "Rh -2.984 2.114 -2.115", "Rh 2.984 -2.114 2.115", "Rh 2.984 2.116 2.115", "Rh -2.984 -2.116 -2.115"]}, "notes_on_the_results": {"doubts": ["The two farthest sites differ by 0.035 eV, or 5% of the largest energy near the fault, so the reference is that uncertain.", "The guest's moment differs by over 1 μB between sites, so their energies are of unlike magnetic states.", "In PBEsol the largest moments at the main sites are 0, 0, 0 and 0 μB, unlike r²SCAN's, so its energies are of another magnetic state."]}, "run_times": ["r²SCAN relaxation of the perfect crystal, in the DFT code (2 atoms): 13 s on 8 vCPUs (AMD EPYC).", "a search of a boundary's structures on the learned potential PET-MAD (22 atoms): 45 s on 16 vCPUs (AMD EPYC).", "r²SCAN relaxation of a fault, with single points of it and of the perfect crystal, in the DFT code (22 atoms): 514 s on 16 vCPUs (AMD EPYC).", "a search of a guest's sites and forms on the learned potential PET-MAD (132 atoms): 48 s on 16 vCPUs (AMD EPYC).", "r²SCAN runs of the wide cell without a guest, in the DFT code, 2 runs (132 atoms): 329 to 397 s each on 16 vCPUs (AMD EPYC, AMD EPYC 9755).", "r²SCAN relaxation and single point of a guest at one site, in the DFT code, 4 runs (132 atoms): 1,001 to 2,900 s each on 16 vCPUs (AMD EPYC, Intel Xeon).", "r²SCAN relaxation and single point of a guest at one site, in the DFT code, 6 runs (132 atoms): 932 to 4,863 s each on 32 vCPUs (AMD EPYC 9755, Intel Xeon 6975P-C).", "PBEsol search for the perfect crystal's volume, in the DFT code (2 atoms): 5 s on 8 vCPUs (AMD EPYC).", "PBEsol single points on r²SCAN's structures, in the DFT code, 3 runs (132 atoms): 416 to 1,308 s each on 16 vCPUs (AMD EPYC 9755, Intel Xeon).", "PBEsol single points on r²SCAN's structures, in the DFT code (132 atoms): 1,452 s on 32 vCPUs (AMD EPYC 9755).", "RPBE search for the perfect crystal's volume, in the DFT code (2 atoms): 7 s on 8 vCPUs (AMD EPYC).", "RPBE single points on r²SCAN's structures, in the DFT code, 3 runs (132 atoms): 580 to 1,000 s each on 16 vCPUs (AMD EPYC 9755).", "RPBE single points on r²SCAN's structures, in the DFT code (132 atoms): 1,772 s on 32 vCPUs (Intel Xeon)."]}